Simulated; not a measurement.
{"material": "P2/c GdTaO₄(010) on P-3m1 AgBiS₂(0001)", "family": "junctions of semiconductors and insulators", "design": {"substrate": "AgBiS2", "film": "GdTaO4", "fit": 1}, "method": "Our DFT code. r²SCAN+rVV10 with PAW at 480 eV and a dipole correction, on two stoichiometric slabs that meet at one interface, in vacuum. A metal's slab is about 12 Å thick, and another's about 18 to 22 Å, or less in the densest crystals. The learned potential PET-MAD, with D3, thins the strained film, relaxes each slab's far face, and searches the placings of a few stored endings. It moves a magnetic metal, and some other magnets, only as a whole, and those thin as a usual metal does. For up to three pairs of endings, DFT then relaxes up to 6 Å on each side of the interface, with the rest of the film rigid, and the same atoms of each slab alone. The values are those of the pair with the highest work of separation less the cost of its two cuts, which is the potential's less what the bare slabs gain in DFT. Band edges are the unstrained bulk crystals' in HSE06, plus spin–orbit shifts from r²SCAN in VASP where an element is as heavy as Cu (in a magnet, only with Se, Br, Te or I). They are lined up by the atoms' potentials in each slab's middle, and followed to the interface along any field there. Where a metal's carriers enter r²SCAN's own bands, they are read just behind the relaxed atoms. The crystals were relaxed once beforehand in VASP's r²SCAN+rVV10, and PET-MAD ranked their faces.", "check_against_measurements": {"summary": "The valence offsets were compared with published measurements on 103 pairs, whatever face was measured, and the conduction offsets on 40, many of them derived from measured gaps. They were 0.91 and 0.93 eV off (root mean square). Half of the valence offsets were within 0.38 eV, but 19 missed by over 1 eV, and the worst by 3.9 eV. Sorted afterwards, those with a face that is said to be made neutral by a partly filled plane, or with a warning of a field, did no better than predicting no change, and those with a gap of over 6 eV were about 1.2 eV off. The work and the dipole are unchecked. About a fifth of the library was added after this comparison: most of its magnets, ordered alloys and semimetals, every crystal of over 24 atoms, and those with Pr, Nd or a noble gas.", "properties": {"valence offset": {"bar": "missed, with a mean error in a change of 0.92 eV, against a bar of 0.35 and 1.76 for predicting no change", "least_change_taken_as_resolved": "0.95 eV"}, "conduction offset": {"bar": "missed, with a mean error in a change of 0.70 eV, against a bar of 0.35 and 1.42 for predicting no change", "least_change_taken_as_resolved": "0.95 eV"}}}, "known_limit": "Where our DFT code holds a lanthanide's 4f shell in the core, it uses pslibrary's PAW files with an added f projector. That projector was set by agreement with VASP, so a repeat in VASP isn't wholly independent.", "no_result": "The band edges of bulk AgBiS₂ couldn't be calculated, so no DFT was run on the interface. The electrons did not reach self-consistency.", "run_times": ["r²SCAN+rVV10 potentials and edges of a bulk crystal in our DFT code (12 atoms): 5 s on 16 vCPUs (AMD EPYC).", "HSE06 band edges of a bulk crystal in our DFT code (12 atoms): 21 s on 16 vCPUs (Intel Xeon).", "HSE06 band edges of a bulk crystal in our DFT code (12 atoms): 31 s on 16 vCPUs (AMD EPYC).", "r²SCAN+rVV10 potentials and edges of a bulk crystal in our DFT code (12 atoms): 5 s on 16 vCPUs (AMD EPYC).", "structure search with the learned potential PET-MAD and D3 (192 atoms): 359 s on 16 vCPUs (AMD EPYC)."]}